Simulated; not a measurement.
{"formula": "Cs2BeS2", "space_group": "P2_1/c", "property": "effective masses", "method": {"name": "r²SCAN+rVV10 without spin–orbit coupling or phonons, as the bare bands' conductivity masses, averaged over each edge's carriers at 300 K", "program": "The DFT code and BoltzTraP2 26.3.1", "known_error": "We have no test on bands as narrow as its holes', whose masses depend strongly on the functional, and whose real carriers often hop as small polarons, while in our tests the electrons' masses of 12 semiconductors were 8% off HSE06's."}, "notes": ["A carrier's mass is the harmonic mean over directions.", "The distance to the next band is the least at one k-point, among the states within 0.1 eV of the edge.", "Values are capped at 50 mₑ. A heavier mass is only rough, and the interpolation's noise can make it far too light.", "Coordinates of k are in the reciprocal axes of the conventional cell.", "The remaining notes are on the crystal's structure and ground state.", "The gap in r²SCAN+rVV10 is typically 20 to 30% too narrow, by our tests."], "caution": "The crystal's structure or ground state is in some doubt; see the notes after the results.", "structure": {"cell": {"a": 9.32, "b": 7.033, "c": 13.176, "beta": 132.19}, "sites": [["Cs", "4e", 0.0224, 0.1804, 0.3826], ["Cs", "4e", 0.358, 0.1052, 0.2651], ["Be", "4e", 0.359, 0.5719, 0.4787], ["S", "4e", 0.1444, 0.6883, 0.4516], ["S", "4e", 0.4835, 0.6613, 0.4056]], "relaxed_in": "r²SCAN+rVV10", "starting_structure": "a guess, made by putting other elements into another crystal's structure, and relaxing or resizing it with learned potentials"}, "values": {"electron_mass_mₑ": 0.45, "electron_masses_by_direction_mₑ": {"along b": 0.4, "at 7° from a": 0.44, "at 7° from the normal to the ab plane": 0.53}, "electron_density_of_states_mass_mₑ": 0.43, "effective_density_of_conduction_states_at_300_K_per_cm3": 7e+18, "conduction_bottom_at": "Γ", "distance_to_the_next_conduction_band_eV": 0.11, "hole_mass_mₑ": 4.0, "hole_masses_by_direction_mₑ": {"along a": 1.8, "along b": 5.4, "normal to the ab plane": "over 50"}, "hole_density_of_states_mass_mₑ": 6.1, "effective_density_of_valence_states_at_300_K_per_cm3": 3.7e+20, "valence_top_at": "zone-boundary point k = (0.5, 0, 0)", "distance_to_the_next_valence_band_eV": 0.0}, "ground_state": {"method": "r²SCAN+rVV10", "program": "dft", "energy_above_hull_meV_per_atom": 0, "magnetic_order": "none"}, "notes_on_the_results": {"notes": ["Holes, whose edge lies at the zone-boundary point k = (0.5, 0, 0): 1.83 mₑ along a, 5.41 along b and 59 normal to the ab plane, with a harmonic mean of 4.00. Their density-of-states mass, with all bands and valleys, is 6.05 mₑ. At the edge's own wavevector, the next band lies 0.04 eV lower. Among the states within 0.1 eV of the edge, that vertical distance falls to zero.", "The remaining notes are on the crystal's structure and ground state.", "Learned potentials relaxed some other structures of this formula and put them higher, and DFT didn't calculate them, so one may still be lower."]}, "run_times": {"this_property": ["r²SCAN+rVV10 single point with band energies, 5 runs (20 atoms, 18 k-points): from 28 s (bands at 32 k-points) to 58 s (bands at 320 k-points) on 16 vCPUs (Intel Xeon), summing to 3.8 min.", "BoltzTraP2, band interpolation and Boltzmann transport (20 atoms, 7 bands, 480 irreducible k-points): 4 s on 4 vCPUs (AMD EPYC).", "Together these used 61 vCPU-minutes."]}}